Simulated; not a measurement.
{"property": "local vibrational modes of a defect", "host": "monoclinic HfO₂", "formula": "HfO2", "defect": "S on a site of O paired with Sc on a site of Hf", "symbol": "S_O–Sc_Hf", "charge": "+3", "space_group_of_the_host": "P2_1/c", "series": ["Local modes of S on a site of O paired with another defect, in monoclinic HfO₂", "Local modes of S_O–Sc_Hf in monoclinic HfO₂, by charge", "Local modes of S_O–Sc_Hf(+3) across hosts"], "method": "Every value is calculated by DFT, and not measured, in the plane-wave PAW program VASP 6.6.1, and is in the meta-GGA r²SCAN unless it's under another method's name. The cell has 96 sites, on the lattice of r²SCAN in our DFT code, with one mean-value k-point, a cutoff of 500 eV and the PAW files Hf_sv_GW, O_GW_new, S_GW and Sc_sv_GW. Its charge has a uniform background, and its forces no correction for that. Each run began with a rough one in PBEsol, from neutral atoms, whose mismatch in charge can set off a BRMIX warning there. The form and spin that it starts from were the lowest at this charge in HSE06, in a search of many sites, shapes and spins in our DFT code, on an earlier build, in which this charge is stable for some Fermi levels. That leaves out states whose carrier spreads into the host's bands. Such a search misses a lower form in about 4% of cases. r²SCAN relaxed that start, and moved the light atom (S#1) by ±0.02 Å along three axes. The other force constants began as the perfect supercell's in r²SCAN, with guessed springs for new bonds. Those that a local mode needs were then calculated, by further moves along it, until at least 95% of it lay along calculated moves. That analysis is by our own code. To compare methods, the screened hybrid HSE06 and the GGAs PBEsol and RPBE were each set to relax the defect in that cell, and to move one light atom there along its stiffest axis. All keep that one lattice. Each method's own would change its values. There is no dispersion term, spin–orbit coupling, temperature or zero-point expansion of the lattice.", "lab_check": "For modes of heavier atoms, r²SCAN passed a check against 45 measured lines in semiconductors, with none in an oxide. It found no mode for one. Its harmonic values of the rest were 2.0% off on average and 9% at worst, and its changes between defects in one host were 8% off, with the right sign in 269 of the 270 that were over 3%. HSE06 was about 2% off, and PBEsol and RPBE 3 to 4% too low. Over both H and heavier atoms, 45 isotope shifts were 4.6% off. Most of the measured lines were read in abstracts, reviews and tables, and no mode in a gap of the host's bands was among them.", "known_error": "In 95 defects in oxides, nitrides and other crystals with wide gaps, a cell of about twice this size changed local modes by 0.5% on average and 2.6% at most, but for one that relaxed otherwise. A 2×2×2 k-mesh changed those of about 120 defects by 0.2% on average and 3% at most. Harder PAW files at 950 eV changed 115 defects' modes by 0.5% on average and 7% at most. Moving every atom changed three defects' by at most 0.2%. A mode near a band's edge can count as local in one cell and not in another, and one can be missed if it's weakly localised, above all in a gap, or if it lies mostly on a displaced neighbour. Under 1,000 cm⁻¹ HSE06's values, which come from its forces, are now and then rough. ", "definitions": "A local mode here lies outside the perfect crystal's phonon bands (over 1% above their top, or in a gap and 2.5% clear of them), and has at least 30% of its kinetic energy on the light atoms and their neighbours. The defect's other atoms may have modes of their own, which are given apart, and only where they were calculated and lie over 2% above the bands. The point group is that of the atoms within about 3 Å of the defect, to 0.05 Å. Modes that it makes degenerate are given as one, at their mean, since the cell's shape and its k-points can split them, and can lower the point group too. Wavenumbers are harmonic unless they're called anharmonic, and are for each element's commonest isotope. Whether a mode shows in infrared absorption or Raman scattering isn't calculated. A light atom's force constants and own wavenumbers are with every other atom held, along its three principal axes, and aren't lines of a spectrum. Its quartiles are those of the wavenumbers among which its kinetic energy along that axis is shared once all atoms move. Inside the host's bands these are rough, since they rest mostly on the perfect crystal's force constants, and are no sharp lines. A small v is a vacancy.", "structure_in_r²SCAN": {"shape": "One Sc lies 0.44 Å from a 7-fold site of Hf, with 6 O at 2.02 to 2.39 Å and 1 S at 2.49 Å. One S lies between the sites, with 2 O at 1.64 to 1.65 Å, 1 Sc at 2.49 Å and 4 Hf at 2.64 to 3.15 Å. A 3-fold site of O is empty, 2.40 Å from the Sc and 1.86 Å from the S. Those two atoms are 2.49 Å apart.", "point_group": "C1", "atoms_Å": {"S#1": "0.000 0.000 0.000", "O#2": "-0.388 -1.480 0.587", "O#3": "-0.128 -0.464 -1.581", "Sc#4": "-2.103 0.011 1.337", "Hf#5": "1.889 0.438 -1.797", "Hf#6": "-1.331 -2.338 -1.345", "Hf#7": "1.341 2.738 0.724", "Hf#8": "1.379 -2.699 0.838"}, "largest_force_left_eV/Å": 0.005}, "electrons_in_r²SCAN": {"net_spin_μB": 0, "least_gap_within_one_spin_at_the_k_point_eV": 2.89, "energies_of_other_net_spins_above_it_unrelaxed_eV": {"2 μB": 2.43}}, "top_of_the_host's_phonon_bands_in_r²SCAN": "820 cm⁻¹, from the force constants of a perfect cell of 144 sites. Those lack the long-range field of the longest longitudinal optical waves, which may lie higher, or in a gap. Without that field a gap among the optical bands can also close, and a mode in it then isn't listed.", "local_modes": "In r²SCAN none was found about S#1, whose motion is shared among the host's own modes, or only weakly localised.", "light_atoms_in_r²SCAN": [{"atom": "S#1", "neighbours_Å": {"O#2": 1.639, "O#3": 1.653, "Sc#4": 2.492, "Hf#5": 2.644, "Hf#6": 3.008, "Hf#7": 3.134, "Hf#8": 3.145}, "principal_axes": [{"axis": "-0.26 0.29 0.92", "force_constant_eV/Å²": 27.8, "own_wavenumber_cm⁻¹": 487, "quartiles_cm⁻¹": [220, 390, 720]}, {"axis": "0.30 0.93 -0.21", "force_constant_eV/Å²": 24.4, "own_wavenumber_cm⁻¹": 455, "quartiles_cm⁻¹": [150, 280, 660]}, {"axis": "0.92 -0.22 0.33", "force_constant_eV/Å²": 16.0, "own_wavenumber_cm⁻¹": 368, "quartiles_cm⁻¹": [250, 330, 440]}]}], "own_wavenumber_of_S#1_along_its_stiffest_axis": {"by_method_cm⁻¹": {"r²SCAN": 487, "HSE06": 513, "PBEsol": 469, "RPBE": 469}, "methods'_range_as_%_of_their_mean": 9.1}, "bonds_by_method_Å": {"mean from S#1 to O#2 and O#3": {"r²SCAN": 1.646, "HSE06": 1.628, "PBEsol": 1.664, "RPBE": 1.667}}, "host_crystal": {"primitive_cell_Å": ["5.1136 0.0000 -0.0068", "0.0000 5.1816 0.0000", "-0.8647 0.0000 5.2237"], "supercell_matrices": {"96 sites": [[0, 0, -2], [2, 0, 1], [-1, -2, 0]]}}, "run_times": ["r²SCAN relaxation, force constants and local modes, in VASP, in the small cell (96 atoms): 3,272 s on 16 vCPUs (AMD EPYC).", "HSE06 relaxation and displacements, in VASP, in the small cell (96 atoms): 5,670 s on 32 vCPUs (AMD EPYC).", "PBEsol relaxation and displacements, in VASP, in the small cell (96 atoms): 1,336 s on 16 vCPUs (AMD EPYC).", "RPBE relaxation and displacements, in VASP, in the small cell (96 atoms): 1,446 s on 16 vCPUs (AMD EPYC).", "r²SCAN single point at another spin, in VASP, in the small cell (96 atoms): 286 s on 32 vCPUs (AMD EPYC)."]}